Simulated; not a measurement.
{"formula": "Fr3GeF7", "space_group": "P4/mbm", "property": "relaxed structure and formation energy", "method": {"name": "r²SCAN", "program": "dft", "known_error": "On oxides and halides in our tests, it missed measured formation enthalpies by 0.07 eV per atom and volumes by 1% on average."}, "notes": ["A learned potential took the relaxation's first steps, and DFT finished it. No distortion of lower symmetry was looked for, except any that an order of spins or orbitals brings, so the crystal may be unstable against one.", "The values with spin–orbit coupling rest on a further run, with no atom moved. All the others leave it out.", "The hull is built from a list of measured and predicted phases of these elements, in the same method. Most of those were relaxed by a learned potential and then loosely by DFT, which in a few left the potential's cell as it was.", "A label such as Fr1 counts that element's sites, in the structure's order.", "Our list of phases has no other structure of this formula, so none was compared.", "Nearly all the compounds of Fr from which the hull is built are copies of like elements' compounds, so a missing competing phase is likelier than usual.", "Francium has no stable isotope, so this crystal is radioactive.", "The gap of a halide in r²SCAN is typically 25 to 35% too narrow, by our tests."], "values": {"formation_energy_eV_per_atom": -2.945, "energy_above_hull_meV_per_atom": 0, "band_gap_eV": 5.17, "gap_is_direct": true, "least_direct_gap_eV": 5.17, "density_g_per_cm3": 6.26, "volume_Å3_per_atom": 21.09, "magnetic_order": "none", "formation_energy_with_spin_orbit_eV_per_atom": -2.945, "band_gap_with_spin_orbit_eV": 5.1, "least_direct_gap_with_spin_orbit_eV": 5.1, "dimensions_of_bonding": 3, "is_polar": false, "nearest_neighbours_Å": {"Ge–F": 1.8, "Fr–F": 3.09}, "neighbours": {"Fr1": "14 F (2 at 3.20, 4 at 3.24 and 8 at 3.70 Å)", "Fr2": "10 F (4 at 3.09, 2 at 3.25 and 4 at 3.27 Å)", "Ge": "6 F (2 at 1.80 and 4 at 1.81 Å) [GeF₆ octahedron]", "F1": "6 Fr (4 at 3.09 and 2 at 3.20 Å)", "F2": "1 Ge at 1.80 Å and 4 Fr (2 at 3.24 and 2 at 3.25 Å)", "F3": "1 Ge at 1.81 Å and 5 Fr (1 at 3.09, 2 at 3.27 and 2 at 3.70 Å)"}, "shortest_distances_of_other_pairs_Å": {"Fr–Ge": 3.96}, "lowest_mixture_of_other_formulas": [{"formula": "Fr2GeF6", "space_group": "Fm-3m", "share_of_atoms": 0.818, "formation_energy_eV_per_atom": -2.978, "structure_is_by_analogy": true}, {"formula": "FrF", "space_group": "Fm-3m", "share_of_atoms": 0.182, "formation_energy_eV_per_atom": -2.761, "structure_is_by_analogy": true}], "energy_above_that_mixture_meV_per_atom": -7}, "structure": {"cell": {"a": 8.51, "c": 6.407}, "sites": [["Fr", "2a", 0, 0, 0], ["Fr", "4h", 0.1931, 0.6931, 0.5], ["Ge", "2d", 0, 0.5, 0], ["F", "2b", 0, 0, 0.5], ["F", "4g", 0.1499, 0.6499, 0], ["F", "8k", 0.3942, 0.8942, 0.2005]], "relaxed_in": "r²SCAN", "before_relaxation": {"source": "a guess, made by putting other elements into another crystal's structure, with its cell estimated from like compounds, by learned potentials and a fit to DFT's volumes", "space_group": "P4/mbm", "cell": {"a": 8.545, "c": 6.375}, "sites": [["Fr", "2a", 0, 0, 0], ["Fr", "4h", 0.1929, 0.6929, 0.5], ["Ge", "2d", 0, 0.5, 0], ["F", "2b", 0, 0, 0.5], ["F", "4g", 0.1527, 0.6527, 0], ["F", "8k", 0.3923, 0.8923, 0.206]]}}, "notes_on_the_results": {"notes": ["The formation energy is relative to bcc Fr (a calculated form, as the solid has never been made), diamond Ge and F₂ molecules.", "The relaxed crystal is itself among the listed phases, one built by analogy with a form of Cs₃GeF₇.", "No moments survive from a start with parallel spins.", "The band gap is direct, at Γ."]}, "run_times": {"relaxation_and_ground_state": ["The learned potential PET-MAD, first guess at the structure, which DFT may not use (22 atoms): 13 s on 4 vCPUs (Intel Xeon).", "r²SCAN single point, 3 runs (22 atoms): from 27 s (3×3×3 k-mesh) to 72 s (24 k-points, spin-polarised) on 4 vCPUs (Intel Xeon), summing to 2.3 min.", "r²SCAN relaxation (22 atoms, 24 k-points, 7 steps): 3.0 min on 4 vCPUs (Intel Xeon).", "r²SCAN single point with band energies (22 atoms, 24 k-points, bands at 58 k-points): 26 s on 16 vCPUs (Intel Xeon).", "r²SCAN single point with band energies (22 atoms, 24 k-points, bands at 5 k-points): 38 s on 4 vCPUs (Intel Xeon).", "r²SCAN+SOC single point with band energies (22 atoms, 3×3×3 k-mesh, bands at 9 k-points): 2.1 min on 16 vCPUs (Intel Xeon).", "Together these used 65 vCPU-minutes."]}}